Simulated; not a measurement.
{"formula": "Ca3Rh(CN)3", "space_group": "P6_3/m", "property": "Seebeck coefficient against doping and temperature", "of": {"carriers": "electrons"}, "method": {"name": "Boltzmann equation at a constant relaxation time, on HSE06's bands with spin–orbit coupling, as our own script fitted them to its levels and r²SCAN's", "program": "The DFT code and BoltzTraP2 26.3.1", "known_error": "In our tests on 16 doped crystals with gaps under 1 eV in r²SCAN, it missed 66 measured coefficients by 20 μV/K in the median, and nine in ten by under 70."}, "notes": ["BoltzTraP2 interpolated the bands from 99 k-points that symmetry leaves distinct, and misses further points near the edges by about 1 meV.", "Each mass is that of one parabolic band with as many electrons and the same conductivity or Seebeck coefficient. Those are of the electrons alone, and count the undoped crystal's own among them.", "The values without an axis are for grains of all orientations side by side.", "While one sign of carrier conducts, the coefficient depends on how the relaxation time changes with energy, and not on its length. The second set of values has scattering in proportion to the density of states, which in doped crystals missed measurements by more, nearly always falling short, and sometimes had the wrong sign.", "The highest power factor is sought among the dopings of 10¹⁷ to 10²¹ per cm³ that give the coefficient the carriers' own sign, and leave the Fermi level within 0.5 eV of the gap.", "Doping only moves the Fermi level in the static crystal's bands, which is crude at 10²¹ per cm³. Phonon drag and polarons are left out, and whether the crystal can be so doped or so heated isn't calculated."], "values": {"net_doping_per_cm3": [1e+18, 1e+19, 1e+20, 1e+21], "seebeck_coefficient_microvolt_per_K": {"300 K": [-467, -272, -105, -25], "600 K": [-558, -361, -176, -51], "900 K": [-605, -414, -223, -76]}, "seebeck_coefficient_with_scattering_by_density_of_states_microvolt_per_K": {"300 K": [-417, -226, -73, -10], "600 K": [-508, -312, -132, -23], "900 K": [-558, -363, -174, -37]}, "seebeck_coefficient_by_axis_microvolt_per_K": {"a": {"300 K": [-467, -273, -106, -25], "600 K": [-559, -362, -176, -51], "900 K": [-605, -415, -224, -74]}, "c": {"300 K": [-467, -272, -104, -26], "600 K": [-556, -359, -173, -54], "900 K": [-601, -412, -221, -82]}}, "conductivity_over_relaxation_time_1e18_per_ohm_m_s": {"300 K": [0.036, 0.36, 3.5, 30], "600 K": [0.035, 0.35, 3.5, 30], "900 K": [0.035, 0.34, 3.4, 29]}, "conductivity_over_relaxation_time_by_axis_1e18_per_ohm_m_s": {"a": {"300 K": [0.045, 0.45, 4.4, 38], "600 K": [0.044, 0.44, 4.3, 37], "900 K": [0.043, 0.42, 4.2, 36]}, "c": {"300 K": [0.019, 0.19, 1.8, 15], "600 K": [0.018, 0.18, 1.8, 15], "900 K": [0.018, 0.17, 1.7, 15]}}, "undoped_seebeck_coefficient_microvolt_per_K": {"900 K": -495}, "undoped_seebeck_coefficient_with_scattering_by_density_of_states_microvolt_per_K": {"900 K": -719}, "undoped_seebeck_coefficient_by_axis_microvolt_per_K": {"a": {"900 K": -503}, "c": {"900 K": -459}}, "undoped_conductivity_over_relaxation_time_1e18_per_ohm_m_s": {"900 K": 0.0053}, "undoped_conductivity_over_relaxation_time_by_axis_1e18_per_ohm_m_s": {"a": {"900 K": 0.0066}, "c": {"900 K": 0.0028}}, "undoped_carriers_of_each_sign_per_cm3": {"900 K": 1.3e+17}, "fermi_level_above_the_conduction_band_bottom_eV": {"300 K": [-0.07, -0.01, 0.09, 0.4], "600 K": [-0.21, -0.08, 0.06, 0.4], "900 K": [-0.36, -0.18, 0.02, 0.38]}, "conductivity_mass_in_electron_masses": {"300 K": [0.77, 0.78, 0.79, 0.94], "600 K": [0.8, 0.8, 0.81, 0.95], "900 K": [0.83, 0.83, 0.84, 0.97]}, "seebeck_mass_in_electron_masses": {"300 K": [0.82, 0.82, 0.83, 0.85], "600 K": [0.83, 0.83, 0.83, 0.87], "900 K": [0.83, 0.84, 0.84, 0.87]}, "highest_power_factor_over_relaxation_time_1e10_W_per_m_K2_s": {"300 K": 4.0, "600 K": 11, "900 K": 20}, "doping_at_that_power_factor_per_cm3": {"300 K": 7e+19, "600 K": 2e+20, "900 K": 3e+20}, "seebeck_coefficient_at_that_power_factor_microvolt_per_K": {"300 K": -129, "600 K": -136, "900 K": -139}, "gap_of_these_bands_eV": 1.29}, "structure": {"cell": {"a": 8.543, "c": 5.084}, "sites": [["Ca", "6h", 0.357, 0.0585, 0.25], ["Rh", "2c", "1/3", "2/3", 0.25], ["C", "6h", 0.1313, 0.7, 0.25], ["N", "6h", 0.0157, 0.7452, 0.25]], "relaxed_in": "r²SCAN", "starting_structure": "a guess, made by putting other elements into a known structure and scaling its cell"}, "ground_state": {"method": "r²SCAN", "program": "dft", "energy_above_hull_meV_per_atom": 40, "magnetic_order": "none"}, "notes_on_the_results": {"notes": ["The bands are r²SCAN's, corrected by a fit to HSE06's own levels at 36 k-points. Near the edges the fit misses a point that is left out of it by about 1 meV, on average.", "The bands have a gap of 1.29 eV, against a gap of 0.84 eV in r²SCAN with spin–orbit coupling.", "Within 0.3 eV of their bottom, the conduction bands have minima at Γ (one valley).", "The undoped values hang on the gap, and the coefficient above all on the assumption that electrons and holes have the same relaxation time. At 300 and 600 K the gap is too wide for the sums to give them.", "The remaining notes are on the crystal's structure and ground state.", "At its size, the gap in r²SCAN is typically 20 to 40% too narrow, by our tests, and can be under half the real one."]}, "run_times": {"this_property": ["r²SCAN+SOC single point with band energies, 5 runs (20 atoms, 96 k-points): from 16 s (bands at 6 k-points) to 70 s (bands at 61 k-points) on 16 vCPUs (Intel Xeon), summing to 2.9 min.", "Gaussian-process model of a hybrid's correction to the bands, 3 runs: 1 to 2 s each on 4 vCPUs (AMD EPYC), summing to 5 s.", "HSE06+SOC single point with band energies, 3 runs (20 atoms, 16 k-points, light settings): from 1.8 min (bands at 9 k-points) to 2.2 min (bands at 12 k-points) on 32 vCPUs (Intel Xeon), summing to 6.3 min.", "BoltzTraP2, band interpolation and Boltzmann transport (20 atoms, 8 bands, 99 irreducible k-points): 3 s on 4 vCPUs (AMD EPYC).", "BoltzTraP2, band interpolation and search for valleys (20 atoms, 8 bands, 99 irreducible k-points): 2 s on 4 vCPUs (AMD EPYC).", "Together these used 4.1 vCPU-hours."]}}